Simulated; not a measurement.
{"reaction": "NbCl2F3 + HCl → NbCl3F2 + HF", "what": "Protolysis in the gas: the Cl of HCl takes the place of F on Nb, and that leaves with its H.", "about": "One reaction of two uncharged molecules in the gas. The first is a precursor for atomic layer or chemical vapour deposition, a fragment of one or the product of its earlier exchanges, and the other a co-reactant, etchant, by-product or radical that it may meet. Such reactions run where doses overlap, and are only analogues of those on a surface. The reaction was listed by rule, so the same pair may react faster in another way, and its molecules may never have been made. Each is taken as a monomer, though some, such as BH3 and many of Al's, dimerise. Formulas show which atoms are joined, and no multiple bonds.", "method": {"program": "PySCF 2.15.1, in Gaussian basis sets with density fitting. Elements beyond Kr have scalar-relativistic core potentials, and lighter ones no relativity.", "search": "The learned potential OrbMol-v2 searched each molecule's shapes, conformers and spins. It sought the path from random guesses with the bonds half made, and by drawing the free molecules together, and followed each saddle down on both sides. Isomers of one complex are taken to interconvert freely.", "structures": "The lowest few forms of each molecule and the lowest path's saddles were relaxed in ωB97X-D3(BJ), in def2-TZVP with def2-SVP on C and H. So were that path's intermediates, and the reactants' complex and the deepest one where the potential binds them by over 34 kJ/mol, in one whole spin. That functional also gave the harmonic vibrations (by finite differences), the dipoles, the Mayer bond orders and the Hirshfeld charges, whose free atoms are spherical, spin-restricted Hartree–Fock ones.", "energies": "Single points on those structures in def2-TZVPD, with no counterpoise correction. ωB97M-V is the main method, and each molecule has the spin that is lowest in it. Open shells are unrestricted, and so is a singlet saddle, pair's complex or molecule with a partly filled d shell, where ωB97X-D3(BJ) finds that lower. Those states were tested for stability only in that functional, from which the others start. The d⁰ molecules of Cr, Ru and Os were tested too, unless a doubt says otherwise, but are taken as open shells only where all four functionals prefer that by 8 kJ/mol or more, since exact exchange favours it. Other singlet molecules are restricted and untested. r²SCAN has no exact exchange, and usually puts barriers too low. Spin–orbit coupling is left out, but for the levels of free O, OH and halogen atoms, which are from separate first-order PBE0 runs in our DFT code.", "CCSD(T)": "On restricted Hartree–Fock orbitals with a frozen core, in def2-TZVPP, plus MP2's change on going to def2-QZVPP. It isn't extrapolated to a complete basis. Transition metals' outer s and p shells, and the d shells of Ga to Br and In to I, are correlated in these valence bases with no counterpoise correction, which overbinds their saddles and complexes (by up to 26 kJ/mol, or 39%, in a few tests in MP2).", "thermal_terms": "Ideal gases at 1 bar, of rigid rotors with unscaled harmonic vibrations, each in one conformer. The entropy of modes under about 100 cm⁻¹ is damped by Grimme's formula. All the methods share these terms.", "rates": "Transition-state theory from the free reactants over each saddle, with Eckart's tunnelling. That is in series with their meeting, as hard spheres 5 Å across, and with the products' parting, by detailed balance with such a meeting (or for a single product, with its falling apart at kT/h). They're forward rates, in the limit of high pressure, with any complex in a steady state. An error of 10 kJ/mol changes one eightfold at 300 °C. The shared entropies' error can be tenfold too, and isn't in the spread."}, "known_errors": ["Against measurements on small molecules, ωB97M-V missed three of our five marks. Its reaction enthalpies are off by 7 kJ/mol on average (8%) in 27 cases with no transition metal, which passed, and by 20 (24%) in 14 with one, which missed. Its 16 rates of abstraction are off threefold on average, which passed. Its 12 other rates are off twentyfold, and their changes between like cases by 106%, which missed. The worst are its only two of transition metals: Ti(NMe2)4 with NH3 is ten million times too slow, for no known reason, and Fe(CO)4 with H2, which changes spin, 20,000 times too fast. Its 20 activation energies are off by 7 kJ/mol (42%), which missed. In that order CCSD(T), which lacks that Ti case, is off by 6%, 16%, elevenfold, eightfold and 21%. Four more cases have no calculated rate. Nearly all the rates are of silanes and germanes, and none is of Mo, W, Ru, Rh or Ir, nor of an exchange between centres, a silylation, an addition to an oxo or a transfer of O.", "In 47 random cases with a rate, most of them small, a separate search from other random starts gave one over ten times higher in 1 (2%), by 300,000 times, and over ten times lower in 2.", "DFT refines only the potential's lowest saddle for a stage, unless that fails. "], "molecules": {"NbCl2F3": {"spin": "singlet", "reacting_bonds": ["Nb–F 1.86 Å, order 0.96"], "charges_e": ["Nb +0.96"], "dipole_D": 0.57, "symmetry_number": 2}, "HCl": {"spin": "singlet", "reacting_bonds": ["H–Cl 1.28 Å, order 0.99"], "dipole_D": 1.26, "symmetry_number": 1}, "NbCl3F2": {"spin": "singlet", "reacting_bonds": ["Nb–Cl 2.26 Å, order 1.11"], "charges_e": ["Nb +0.87"], "dipole_D": 0.01, "symmetry_number": 6}, "HF": {"spin": "singlet", "reacting_bonds": ["H–F 0.93 Å, order 0.97"], "dipole_D": 1.9, "symmetry_number": 1}}, "reaction_enthalpy_at_298_K_kJ_mol": {"ωB97M-V": 30.1, "PW6B95-D3(BJ)": 21.8, "PBE0-D3(BJ)": 20.7, "r²SCAN-D4": 28.9, "CCSD(T)": 21.7, "range": "9.4 kJ/mol, 38% of their mean size", "signs": "agree"}, "of_which_zero_point_kJ_mol": 4.1, "reaction_entropy_at_298_K_J_mol_K": -12.7, "ωB97M-V_reaction_free_energy_at_1_bar_kJ_mol": {"100 °C": 34.9, "200 °C": 36.2, "300 °C": 37.5, "400 °C": 38.7}, "paths": [{"whole_spin": "singlet", "tries": 192, "path": "The lowest found. A lower one may exist.", "stages": [{"saddle_between": "the reactants' complex and the products' complex, by descents in DFT", "imaginary_mode_cm-1": "641i", "enthalpy_over_the_free_reactants_at_298_K_kJ_mol": {"ωB97M-V": 25.6, "PW6B95-D3(BJ)": 24.7, "PBE0-D3(BJ)": 18.5, "r²SCAN-D4": 12.0, "CCSD(T)": 22.8, "range": "13.6 kJ/mol, 66% of their mean size", "signs": "agree"}, "of_which_zero_point_kJ_mol": 1.0, "entropy_at_298_K_J_mol_K": -150.9, "parting": ["Nb–F 2.09 Å, order 0.49", "H–Cl 1.51 Å, order 0.54"], "forming": ["Nb–Cl 2.60 Å, order 0.58", "H–F 1.20 Å, order 0.38"], "charge_on_the_first_reactants_atoms_e": 0.0, "structure_Å": "Nb 0.00 0.00 0.00; Cl -0.74 2.12 0.05; Cl 1.31 -0.09 -1.82; F 1.40 0.27 1.18; F -1.49 -0.70 -0.84; F 0.21 -1.97 0.64; Cl -1.33 -0.55 2.16; H -0.52 -1.67 1.55"}], "lowest_complexes_found": [{"what": "the reactants' complex", "enthalpy_over_the_free_reactants_at_298_K_kJ_mol": {"ωB97M-V": -18.1, "PW6B95-D3(BJ)": -17.1, "PBE0-D3(BJ)": -15.4, "r²SCAN-D4": -18.8, "range": "3.4 kJ/mol, 20% of their mean size", "signs": "agree"}, "entropy_at_298_K_J_mol_K": -124.1, "parting": ["Nb–F 1.87 Å, order 0.91", "H–Cl 1.29 Å, order 0.95"], "forming": ["Nb–Cl 2.87 Å, order 0.32", "H–F 2.51 Å, order 0.00"], "charge_on_the_first_reactants_atoms_e": -0.18}]}], "rates": {"°C": [100, 200, 300, 400], "log10_rate_constant_cm3_per_molecule_and_s": {"ωB97M-V": [-17.9, -16.9, -16.3, -15.8], "PW6B95-D3(BJ)": [-17.6, -16.8, -16.2, -15.7], "PBE0-D3(BJ)": [-16.8, -16.1, -15.6, -15.2], "r²SCAN-D4": [-16.0, -15.4, -15.1, -14.8], "CCSD(T)": [-17.4, -16.5, -16.0, -15.5], "range": [1.9, 1.5, 1.2, 1.0]}, "ωB97M-V_log10_chance_per_collision": [-8.5, -7.6, -7.0, -6.5], "ωB97M-V_limited_at_300_°C_by": "a saddle", "ωB97M-V_tunnelling_factor_at_the_highest_saddle": [1.0, 1.0, 1.0, 0.99]}, "run_times": ["search over shapes, conformers and spins, with the learned potential OrbMol-v2, 4 runs (2 to 6 atoms): 10 to 27 s each on 4 vCPUs (AMD EPYC, Intel Xeon).", "ωB97X-D3(BJ) relaxations and vibrations, and single points in four functionals, in PySCF, 2 runs (6 atoms): 378 to 1,997 s each on 8 vCPUs (AMD EPYC, Intel Xeon).", "ωB97X-D3(BJ) relaxations and vibrations, and single points in four functionals, in PySCF, 2 runs (2 atoms): 8 to 10 s each on 4 vCPUs (AMD EPYC).", "search for a reaction's path, with the learned potential OrbMol-v2, 2 runs (8 atoms): 143 to 266 s each on 16 vCPUs (AMD EPYC).", "ωB97X-D3(BJ) saddle search and vibrations, and single points in four functionals, in PySCF (8 atoms): 1,655 s on 8 vCPUs (AMD EPYC).", "ωB97X-D3(BJ) relaxation of a complex, its vibrations, and single points in four functionals, in PySCF (8 atoms): 669 s on 8 vCPUs (Intel Xeon).", "CCSD(T) in a triple-zeta basis, and MP2 in that and a quadruple-zeta one, in PySCF (8 atoms): 2,483 s on 16 vCPUs (Intel Xeon).", "CCSD(T) in a triple-zeta basis, and MP2 in that and a quadruple-zeta one, in PySCF, 2 runs (6 atoms): 491 to 883 s each on 8 vCPUs (AMD EPYC, Intel Xeon).", "CCSD(T) in a triple-zeta basis, and MP2 in that and a quadruple-zeta one, in PySCF, 2 runs (2 atoms): 4 s each on 4 vCPUs (AMD EPYC)."]}